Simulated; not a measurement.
{"formula": "Sc2PtSn2", "space_group": "C2/m", "property": "plasma frequency and Fermi velocity", "method": {"name": "r²SCAN", "program": "The DFT code and BoltzTraP2 26.3.1", "known_error": "In our tests on 28 metals, its plasma frequencies missed the measured ones by 13% in the median and were mostly too high, most of all in the magnets Fe and FeSn, at 1.7 and 2.6 times the measured."}, "notes": ["BoltzTraP2 interpolated the bands from 765 irreducible k-points. The sums over the Fermi surface are at 300 K, without spin–orbit coupling. The plasma frequency is Drude's, unscreened. All electrons are taken to have one mean free path λ, which isn't calculated. Correlations that make electrons heavier are left out."], "structure": {"cell": {"a": 10.471, "b": 4.291, "c": 10.64, "beta": 115.18}, "sites": [["Sc", "4i", -0.011, 0, 0.3187], ["Sc", "4i", 0.1768, 0, 0.1268], ["Pt", "4i", 0.2898, 0, 0.685], ["Sn", "4i", 0.3489, 0, 0.4525], ["Sn", "4i", 0.4492, 0, 0.1078]], "relaxed_in": "r²SCAN", "starting_structure": "a guess, made by putting other elements into a structure that a learned potential had relaxed, and scaling its cell"}, "values": {"plasma_frequency_eV": 2.6, "rms_fermi_velocity_1e5_m_per_s": 2.87, "resistivity_times_mean_free_path_1e-16_ohm_m2": 23.6, "lowest_plasma_frequency_eV": 2.27, "highest_plasma_frequency_eV": 2.84, "resistivity_times_mean_free_path_along_best_axis_1e-16_ohm_m2": 18.9, "resistivity_times_mean_free_path_along_worst_axis_1e-16_ohm_m2": 30.4}, "ground_state": {"method": "r²SCAN", "program": "dft", "energy_above_hull_meV_per_atom": 88, "magnetic_order": "none"}, "notes_on_the_results": {"notes": ["The plasma frequency is 2.84 eV at 14° from a, 2.67 along b and 2.27 at 14° from the normal to the ab plane, with a root mean square of 2.60. On their own k-mesh, these sums have 0.68 states per eV and atom at the Fermi level.", "The resistivity times λ is 18.9 × 10⁻¹⁶ Ω m² at 16° from a, 24.1 along b and 30.4 at 16° from the normal to the ab plane, with a harmonic mean of 23.6."]}, "run_times": {"this_property": ["r²SCAN single point with band energies, 5 runs (10 atoms, 240 k-points): from 13 s (bands at 112 k-points) to 32 s (bands at 320 k-points) on 16 vCPUs (AMD EPYC), summing to 1.9 min.", "BoltzTraP2, band interpolation and Boltzmann transport, 3 runs (10 atoms, 7 bands): from 3 s (112 irreducible k-points) to 4 s (765 irreducible k-points) on 4 vCPUs (Intel Xeon), summing to 10 s.", "Together these used 32 vCPU-minutes."]}}